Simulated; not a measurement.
{"property": "local vibrational modes of a defect", "host": "zinc-blende GaAs", "formula": "GaAs", "defect": "B on a site of Ga paired with Zn on a site of Ga", "symbol": "B_Ga–Zn_Ga", "charge": "-1", "space_group_of_the_host": "F-43m", "series": ["Local modes of B on a site of Ga paired with another defect, in zinc-blende GaAs", "Local modes of B_Ga–Zn_Ga in zinc-blende GaAs, by charge", "Local modes of B_Ga–Zn_Ga(-1) across hosts"], "method": "Every value is calculated by DFT, and not measured, in the plane-wave PAW program VASP 6.6.1, and is in the meta-GGA r²SCAN unless it's under another method's name. The cell has 64 sites, on the lattice of r²SCAN in our DFT code, with a shifted 2×2×2 k-mesh, a cutoff of 500 eV and the PAW files As_GW, B_GW, Ga_d_GW and Zn_GW. Its charge has a uniform background, and its forces no correction for that. Each run began with a rough one in PBEsol, from neutral atoms, whose mismatch in charge can set off a BRMIX warning there. The form and spin that it starts from were the lowest at this charge in HSE06, in a search of many sites, shapes and spins in our DFT code, on an earlier build, in which this charge is stable for some Fermi levels. That leaves out states whose carrier spreads into the host's bands. Such a search misses a lower form in about 4% of cases. r²SCAN relaxed that start, and moved the light atom (B#1) by ±0.02 Å along three axes. The other force constants began as the perfect supercell's in r²SCAN, with guessed springs for new bonds. Those that a local mode needs were then calculated, by further moves along it, until at least 95% of it lay along calculated moves. That analysis is by our own code. To compare methods, r²SCAN, the screened hybrid HSE06 and the GGAs PBEsol and RPBE were each set to relax the defect in a cell of 64 sites with one k-point, and to move it there along the highest of those modes, up to three (only the highest of a degenerate set), allowing for a small change in their shape. All keep that one lattice. Each method's own would change its values. There is no dispersion term, spin–orbit coupling, temperature or zero-point expansion of the lattice.", "lab_check": "For modes of heavier atoms, r²SCAN passed a check against 45 measured lines in semiconductors, with none in an oxide. It found no mode for one. Its harmonic values of the rest were 2.0% off on average and 9% at worst, and its changes between defects in one host were 8% off, with the right sign in 269 of the 270 that were over 3%. HSE06 was about 2% off, and PBEsol and RPBE 3 to 4% too low. Over both H and heavier atoms, 45 isotope shifts were 4.6% off. Most of the measured lines were read in abstracts, reviews and tables, and no mode in a gap of the host's bands was among them.", "known_error": "No larger cell was tried in this host. In silicon, a cell of this size with this k-mesh mostly gave wavenumbers up to 3% lower than one of 216 sites, and another structure for H beside Pt or Ag. Harder PAW files at 950 eV changed 115 defects' modes by 0.5% on average and 7% at most. Moving every atom changed three defects' by at most 0.2%. A mode near a band's edge can count as local in one cell and not in another, and one can be missed if it's weakly localised, above all in a gap, or if it lies mostly on a displaced neighbour. Under 1,000 cm⁻¹ HSE06's values, which come from its forces, are now and then rough. ", "definitions": "A local mode here lies outside the perfect crystal's phonon bands (over 1% above their top, or in a gap and 2.5% clear of them), and has at least 30% of its kinetic energy on the light atoms and their neighbours. The defect's other atoms may have modes of their own, which are given apart, and only where they were calculated and lie over 2% above the bands. The point group is that of the atoms within about 3 Å of the defect, to 0.05 Å. Modes that it makes degenerate are given as one, at their mean, since the cell's shape and its k-points can split them, and can lower the point group too. Wavenumbers are harmonic unless they're called anharmonic, and are for each element's commonest isotope. Whether a mode shows in infrared absorption or Raman scattering isn't calculated. A light atom's force constants and own wavenumbers are with every other atom held, along its three principal axes, and aren't lines of a spectrum. Its quartiles are those of the wavenumbers among which its kinetic energy along that axis is shared once all atoms move. Inside the host's bands these are rough, since they rest mostly on the perfect crystal's force constants, and are no sharp lines. A small v is a vacancy.", "structure_in_r²SCAN": {"shape": "One B lies on a 4-fold site of Ga, with 4 As at 2.16 to 2.19 Å. One Zn lies on a 4-fold site of Ga, with 4 As at 2.43 to 2.47 Å. Those two atoms are 3.93 Å apart.", "point_group": "Cs", "atoms_Å": {"B#1": "0.000 0.000 0.000", "As#2": "-1.262 -1.263 1.210", "As#3": "1.263 1.262 1.238", "As#4": "1.251 -1.264 -1.276", "As#5": "-1.264 1.251 -1.277", "Zn#6": "-2.778 -2.780 -0.014"}, "largest_force_left_eV/Å": 0.007}, "electrons_in_r²SCAN": {"net_spin_μB": 0, "least_gap_within_one_spin_at_the_k_point_eV": 1.55, "energies_of_other_net_spins_above_it_unrelaxed_with_64_sites_and_one_k_point_eV": {"2 μB": 1.52}}, "top_of_the_host's_phonon_bands_in_r²SCAN": "285 cm⁻¹, from the force constants of a perfect cell of 216 sites. Those lack the long-range field of the longest longitudinal optical waves, which may lie higher, or in a gap. Without that field a gap among the optical bands can also close, and a mode in it then isn't listed.", "local_modes": [{"r²SCAN_wavenumber_cm⁻¹": 510, "degeneracy": 1, "lies": "79% above the host's phonon bands", "shares_of_its_kinetic_energy": {"B#1": 0.94, "As#2": 0.03}, "moves_for_a_longest_of_1": {"B#1": "0.68 0.69 -0.25", "As#2": "-0.05 -0.05 0.03"}, "changes_of_bonds_with_those_moves": {"B#1–As#2": 1.01, "B#1–As#3": -0.7, "B#1–As#4": -0.15, "B#1–As#5": -0.15}, "direction_of_B#1's_move": "14° from a ⟨110⟩ direction", "isotopes_in_r²SCAN": [{"change": "¹⁰B in place of ¹¹B at B#1", "wavenumber_cm⁻¹": 533, "shift_cm⁻¹": 23.2}], "by_method_with_64_sites_and_one_k_point_cm⁻¹": {"r²SCAN": 523, "HSE06": 549, "PBEsol": 527, "RPBE": 540}, "methods'_range_as_%_of_their_mean": 4.8}, {"r²SCAN_wavenumber_cm⁻¹": 485, "degeneracy": 1, "lies": "70% above the host's phonon bands", "shares_of_its_kinetic_energy": {"B#1": 0.94, "As#3": 0.02}, "moves_for_a_longest_of_1": {"B#1": "-0.18 -0.17 -0.97", "As#3": "0.03 0.03 0.05"}, "changes_of_bonds_with_those_moves": {"B#1–As#2": 0.36, "B#1–As#3": 0.81, "B#1–As#4": -0.6, "B#1–As#5": -0.61}, "direction_of_B#1's_move": "14° from a ⟨100⟩ direction", "isotopes_in_r²SCAN": [{"change": "¹⁰B in place of ¹¹B at B#1", "wavenumber_cm⁻¹": 507, "shift_cm⁻¹": 22.1}], "by_method_with_64_sites_and_one_k_point_cm⁻¹": {"r²SCAN": 494, "HSE06": 520, "PBEsol": 501, "RPBE": 513}, "methods'_range_as_%_of_their_mean": 5.1}, {"r²SCAN_wavenumber_cm⁻¹": 477, "degeneracy": 1, "lies": "67% above the host's phonon bands", "shares_of_its_kinetic_energy": {"B#1": 0.94, "As#4": 0.02, "As#5": 0.02}, "moves_for_a_longest_of_1": {"B#1": "-0.71 0.71 0.00", "As#4": "0.04 -0.04 -0.02", "As#5": "0.04 -0.04 0.02"}, "changes_of_bonds_with_those_moves": {"B#1–As#4": 0.87, "B#1–As#5": -0.87}, "direction_of_B#1's_move": "0° from a ⟨110⟩ direction", "isotopes_in_r²SCAN": [{"change": "¹⁰B in place of ¹¹B at B#1", "wavenumber_cm⁻¹": 498, "shift_cm⁻¹": 21.7}], "by_method_with_64_sites_and_one_k_point_cm⁻¹": {"r²SCAN": 467, "HSE06": 495, "PBEsol": 474, "RPBE": 491}, "methods'_range_as_%_of_their_mean": 5.7}], "light_atoms_in_r²SCAN": [{"atom": "B#1", "neighbours_Å": {"As#2": 2.157, "As#3": 2.173, "As#4": 2.189, "As#5": 2.189}, "principal_axes": [{"axis": "-0.68 -0.68 0.26", "force_constant_eV/Å²": 9.92, "own_wavenumber_cm⁻¹": 495, "quartiles_cm⁻¹": [510, 510, 510]}, {"axis": "0.19 0.18 0.97", "force_constant_eV/Å²": 8.97, "own_wavenumber_cm⁻¹": 471, "quartiles_cm⁻¹": [480, 480, 480]}, {"axis": "-0.71 0.71 0.00", "force_constant_eV/Å²": 8.68, "own_wavenumber_cm⁻¹": 463, "quartiles_cm⁻¹": [480, 480, 480]}]}], "bonds_by_method_with_64_sites_and_one_k_point_Å": {"mean from B#1 to As#2, As#3, As#4 and As#5": {"r²SCAN": 2.177, "HSE06": 2.166, "PBEsol": 2.166, "RPBE": 2.159}}, "host_crystal": {"primitive_cell_Å": ["2.8340 -2.8341 0.0000", "-2.8340 0.0000 -2.8340", "2.8340 2.8341 0.0000"], "supercell_matrices": {"64 sites": [[2, 4, 2], [2, 0, 2], [2, 0, -2]]}}, "run_times": ["r²SCAN relaxation, force constants and local modes, in VASP, in the small cell, on a 2×2×2 k-mesh (64 atoms): 2,452 s on 32 vCPUs (AMD EPYC).", "r²SCAN relaxation and displacements, in VASP, in the small cell (64 atoms): 1,384 s on 16 vCPUs (AMD EPYC).", "HSE06 relaxation and displacements, in VASP, in the small cell (64 atoms): 2,232 s on 32 vCPUs (AMD EPYC).", "PBEsol relaxation and displacements, in VASP, in the small cell (64 atoms): 357 s on 16 vCPUs (AMD EPYC).", "RPBE relaxation and displacements, in VASP, in the small cell (64 atoms): 590 s on 16 vCPUs (Intel Xeon).", "r²SCAN single point at another spin, in VASP, in the small cell (64 atoms): 349 s on 32 vCPUs (Intel Xeon)."]}